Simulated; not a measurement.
{"series": "Selective deposition: MoF₆ [molybdenum hexafluoride] on a layer of each inhibitor on amorphous SiO₂ with 4.1 OH per nm²", "what_changes": "the inhibitor", "about": "These values are gathered from the members' own records, and the series may have further members that aren't given here. A pair of members is compared in the methods that have both. The methods disagree on it if two put it in opposite orders, each by more than any stated margin, and it's otherwise too close to tell if one is within that margin. Signs are counted likewise. A percentage is null where the mean size is within the margin. Agreement between methods doesn't show that they're right.", "quantities": [{"quantity": "the whole precursor's adsorption energy on the full layer, in eV", "methods_and_checks": ["Plane-wave PAW DFT on slabs in the DFT code. Learned potentials proposed the structures, r²SCAN+rVV10 converged them, and any other method is a single point on those. Energies have no zero-point terms. Each member has the fastest of its searched reactions, by transition-state theory at 250 °C and 10 Pa, so the sort can change along the series. A product can fall back until its by-product leaves, or until a further step uses it up, which is assumed to take a second. An H atom that splits off an arriving molecule on a metal is assumed not to return. The layer is one packing in a small periodic cell, on an ideal slab, and a missing molecule repeats in every cell. A real layer has a range of gaps, and boundaries and dirt, and can spread aside to make room. A co-reactant can also change it, as by hydrolysing a silane's remaining ligands. So these numbers don't say whether a real film grows. No barrier in a layer has been checked against a measurement. Forty cases on layers were searched again, from another seed and with twice the effort. In r²SCAN+rVV10, 76 bound states moved by 0.06 eV on average (5% of the binding), and three were lower by 0.2 to 0.9 eV. 126 reactions' tops moved by 0.15 eV (13% of their mean distance from the gas's level): 12 were lower by 0.2 to 1.3 eV, and 14 higher by 0.2 to 1.0. So the fastest rate at 250 °C moved over a hundredfold on 17 of 75 faces. Both searches share their potentials and their rules for sites, and can miss the same path. These are calculated steps on ideal slabs, and no forecast of whether or where a film grows, even where the methods agree. A rule that we built on such steps called 22 of 50 published cases of selective deposition rightly (44%), where always saying “no selectivity” gets 25."], "members": [{"member": "BuPO₃H₂ [butylphosphonic acid]", "r²SCAN+rVV10": -0.98, "rev-vdW-DF2": -0.51, "optB88-vdW": -0.92, "HSE06-D3(BJ)": -0.63}, {"member": "EtOH [ethanol]", "r²SCAN+rVV10": -0.42, "rev-vdW-DF2": -0.3, "optB88-vdW": -0.5, "HSE06-D3(BJ)": -0.41}, {"member": "Hacac [acetylacetone (enol)]", "r²SCAN+rVV10": -0.73, "rev-vdW-DF2": -0.59, "optB88-vdW": -0.85, "HSE06-D3(BJ)": -0.76}, {"member": "Si(nPr)(OMe)₃ [trimethoxy(propyl)silane]", "r²SCAN+rVV10": -0.32, "rev-vdW-DF2": -0.2, "optB88-vdW": -0.38, "HSE06-D3(BJ)": -0.28}, {"member": "SiMe₂(NMe₂)₂ [bis(dimethylamino)dimethylsilane]", "r²SCAN+rVV10": -0.64, "rev-vdW-DF2": -0.6, "optB88-vdW": -0.82, "HSE06-D3(BJ)": -0.51}, {"member": "SiMe₃(NMe₂) [(dimethylamino)trimethylsilane]", "r²SCAN+rVV10": -0.36, "rev-vdW-DF2": -0.27, "optB88-vdW": -0.45, "HSE06-D3(BJ)": -0.37}]}, {"quantity": "the energy of the fastest reaction's top on the full layer, from the reactants, in eV", "methods_and_checks": ["Plane-wave PAW DFT on slabs in the DFT code. Learned potentials proposed the structures, r²SCAN+rVV10 converged them, and any other method is a single point on those. Energies have no zero-point terms. Each member has the fastest of its searched reactions, by transition-state theory at 250 °C and 10 Pa, so the sort can change along the series. A product can fall back until its by-product leaves, or until a further step uses it up, which is assumed to take a second. An H atom that splits off an arriving molecule on a metal is assumed not to return. The layer is one packing in a small periodic cell, on an ideal slab, and a missing molecule repeats in every cell. A real layer has a range of gaps, and boundaries and dirt, and can spread aside to make room. A co-reactant can also change it, as by hydrolysing a silane's remaining ligands. So these numbers don't say whether a real film grows. No barrier in a layer has been checked against a measurement. Forty cases on layers were searched again, from another seed and with twice the effort. In r²SCAN+rVV10, 76 bound states moved by 0.06 eV on average (5% of the binding), and three were lower by 0.2 to 0.9 eV. 126 reactions' tops moved by 0.15 eV (13% of their mean distance from the gas's level): 12 were lower by 0.2 to 1.3 eV, and 14 higher by 0.2 to 1.0. So the fastest rate at 250 °C moved over a hundredfold on 17 of 75 faces. Both searches share their potentials and their rules for sites, and can miss the same path. These are calculated steps on ideal slabs, and no forecast of whether or where a film grows, even where the methods agree. A rule that we built on such steps called 22 of 50 published cases of selective deposition rightly (44%), where always saying “no selectivity” gets 25."], "members": [{"member": "BuPO₃H₂ [butylphosphonic acid]", "note": "[C₄H₉O₃P]H* + MoF₆ → [C₄H₉O₃P]MoF₅* + HF, where the inhibitor's group is in square brackets. Its top is a constrained structure, and no saddle. Its products apart lie higher still.", "r²SCAN+rVV10": 0.03, "rev-vdW-DF2": 0.27, "optB88-vdW": 0.01, "HSE06-D3(BJ)": 0.24}, {"member": "EtOH [ethanol]", "note": "[C₂H₅O]* + MoF₆ → F* + [C₂H₅O]MoF₅, where the inhibitor's group is in square brackets.", "r²SCAN+rVV10": 0.36, "rev-vdW-DF2": 0.6, "optB88-vdW": 0.38, "HSE06-D3(BJ)": 0.61}, {"member": "Hacac [acetylacetone (enol)]", "note": "O–H* + MoF₆ → O–MoF₅* + HF.", "r²SCAN+rVV10": -0.14, "rev-vdW-DF2": 0.12, "optB88-vdW": -0.01, "HSE06-D3(BJ)": 0.05}, {"member": "Si(nPr)(OMe)₃ [trimethoxy(propyl)silane]", "note": "O–[C₅H₁₃O₂Si]* + MoF₆ → O–MoF₅* + [C₅H₁₃O₂Si]F, where the inhibitor's group is in square brackets.", "r²SCAN+rVV10": 0.95, "rev-vdW-DF2": 1.25, "optB88-vdW": 0.99, "HSE06-D3(BJ)": 1.35}, {"member": "SiMe₂(NMe₂)₂ [bis(dimethylamino)dimethylsilane]", "note": "O–H* + MoF₆ → O–MoF₅* + HF.", "r²SCAN+rVV10": 0.55, "rev-vdW-DF2": 0.84, "optB88-vdW": 0.56, "HSE06-D3(BJ)": 1.04}, {"member": "SiMe₃(NMe₂) [(dimethylamino)trimethylsilane]", "note": "O–[C₃H₉Si]* + MoF₆ → O–MoF₅* + [C₃H₉Si]F, where the inhibitor's group is in square brackets.", "r²SCAN+rVV10": 1.3, "rev-vdW-DF2": 1.61, "optB88-vdW": 1.35, "HSE06-D3(BJ)": 1.63}]}, {"quantity": "the whole precursor's adsorption energy on the layer with one molecule missing, in eV", "methods_and_checks": ["Plane-wave PAW DFT on slabs in the DFT code. Learned potentials proposed the structures, r²SCAN+rVV10 converged them, and any other method is a single point on those. Energies have no zero-point terms. Each member has the fastest of its searched reactions, by transition-state theory at 250 °C and 10 Pa, so the sort can change along the series. A product can fall back until its by-product leaves, or until a further step uses it up, which is assumed to take a second. An H atom that splits off an arriving molecule on a metal is assumed not to return. The layer is one packing in a small periodic cell, on an ideal slab, and a missing molecule repeats in every cell. A real layer has a range of gaps, and boundaries and dirt, and can spread aside to make room. A co-reactant can also change it, as by hydrolysing a silane's remaining ligands. So these numbers don't say whether a real film grows. No barrier in a layer has been checked against a measurement. Forty cases on layers were searched again, from another seed and with twice the effort. In r²SCAN+rVV10, 76 bound states moved by 0.06 eV on average (5% of the binding), and three were lower by 0.2 to 0.9 eV. 126 reactions' tops moved by 0.15 eV (13% of their mean distance from the gas's level): 12 were lower by 0.2 to 1.3 eV, and 14 higher by 0.2 to 1.0. So the fastest rate at 250 °C moved over a hundredfold on 17 of 75 faces. Both searches share their potentials and their rules for sites, and can miss the same path. These are calculated steps on ideal slabs, and no forecast of whether or where a film grows, even where the methods agree. A rule that we built on such steps called 22 of 50 published cases of selective deposition rightly (44%), where always saying “no selectivity” gets 25."], "members": [{"member": "BuPO₃H₂ [butylphosphonic acid]", "r²SCAN+rVV10": -1.09, "rev-vdW-DF2": -0.77, "optB88-vdW": -1.1, "HSE06-D3(BJ)": -0.97}, {"member": "EtOH [ethanol]", "r²SCAN+rVV10": -0.36, "rev-vdW-DF2": -0.27, "optB88-vdW": -0.44, "HSE06-D3(BJ)": -0.37}, {"member": "Si(nPr)(OMe)₃ [trimethoxy(propyl)silane]", "r²SCAN+rVV10": -0.57, "rev-vdW-DF2": -0.44, "optB88-vdW": -0.69, "HSE06-D3(BJ)": -0.53}, {"member": "SiMe₂(NMe₂)₂ [bis(dimethylamino)dimethylsilane]", "r²SCAN+rVV10": -0.49, "rev-vdW-DF2": -0.42, "optB88-vdW": -0.61, "HSE06-D3(BJ)": -0.4}, {"member": "SiMe₃(NMe₂) [(dimethylamino)trimethylsilane]", "r²SCAN+rVV10": -0.41, "rev-vdW-DF2": -0.32, "optB88-vdW": -0.52, "HSE06-D3(BJ)": -0.45}]}, {"quantity": "the energy of the fastest reaction's top on the layer with one molecule missing, from the reactants, in eV", "methods_and_checks": ["Plane-wave PAW DFT on slabs in the DFT code. Learned potentials proposed the structures, r²SCAN+rVV10 converged them, and any other method is a single point on those. Energies have no zero-point terms. Each member has the fastest of its searched reactions, by transition-state theory at 250 °C and 10 Pa, so the sort can change along the series. A product can fall back until its by-product leaves, or until a further step uses it up, which is assumed to take a second. An H atom that splits off an arriving molecule on a metal is assumed not to return. The layer is one packing in a small periodic cell, on an ideal slab, and a missing molecule repeats in every cell. A real layer has a range of gaps, and boundaries and dirt, and can spread aside to make room. A co-reactant can also change it, as by hydrolysing a silane's remaining ligands. So these numbers don't say whether a real film grows. No barrier in a layer has been checked against a measurement. Forty cases on layers were searched again, from another seed and with twice the effort. In r²SCAN+rVV10, 76 bound states moved by 0.06 eV on average (5% of the binding), and three were lower by 0.2 to 0.9 eV. 126 reactions' tops moved by 0.15 eV (13% of their mean distance from the gas's level): 12 were lower by 0.2 to 1.3 eV, and 14 higher by 0.2 to 1.0. So the fastest rate at 250 °C moved over a hundredfold on 17 of 75 faces. Both searches share their potentials and their rules for sites, and can miss the same path. These are calculated steps on ideal slabs, and no forecast of whether or where a film grows, even where the methods agree. A rule that we built on such steps called 22 of 50 published cases of selective deposition rightly (44%), where always saying “no selectivity” gets 25."], "members": [{"member": "BuPO₃H₂ [butylphosphonic acid]", "note": "[C₄H₉O₃P]H* + MoF₆ → [C₄H₉O₃P]MoF₅* + HF, where the inhibitor's group is in square brackets. Its top is a constrained structure, and no saddle. Its products apart lie higher still.", "r²SCAN+rVV10": -0.18, "rev-vdW-DF2": 0.05, "optB88-vdW": -0.28, "HSE06-D3(BJ)": -0.02}, {"member": "EtOH [ethanol]", "note": "O–H* + MoF₆ → O–MoF₅* + HF.", "r²SCAN+rVV10": 0.18, "rev-vdW-DF2": 0.43, "optB88-vdW": 0.31, "HSE06-D3(BJ)": 0.35}, {"member": "Si(nPr)(OMe)₃ [trimethoxy(propyl)silane]", "note": "MoF₆ → MoF₅* + F*. Its product has no bond to the surface, and may desorb.", "r²SCAN+rVV10": 0.16, "rev-vdW-DF2": 0.39, "optB88-vdW": 0.15, "HSE06-D3(BJ)": 0.45}, {"member": "SiMe₂(NMe₂)₂ [bis(dimethylamino)dimethylsilane]", "note": "O–H* + MoF₆ → O–MoF₅* + HF.", "r²SCAN+rVV10": 0.44, "rev-vdW-DF2": 0.69, "optB88-vdW": 0.47, "HSE06-D3(BJ)": 0.75}, {"member": "SiMe₃(NMe₂) [(dimethylamino)trimethylsilane]", "note": "O–H* + MoF₆ → O–MoF₅* + HF.", "r²SCAN+rVV10": 0.52, "rev-vdW-DF2": 0.77, "optB88-vdW": 0.6, "HSE06-D3(BJ)": 0.7}]}]}